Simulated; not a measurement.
{"material": "R-3m B₆As(0001) on Fm-3m ZrO₂(111)", "family": "junctions of semiconductors and insulators", "design": {"substrate": "ZrO2 Fm-3m", "film": "B6As", "fit": 1}, "method": "One abrupt interface between two stoichiometric slabs in vacuum, at 0 K, with the film strained to the substrate. Indices are on the axes of each space group's standard setting. Each crystal was relaxed beforehand in r²SCAN+rVV10 in VASP. The learned potential PET-MAD ranked its faces and endings, and with D3 chose the arrangement, and but for magnetic metals and some other magnets set the film's thinning and inner displacements and each slab's far face, which DFT holds as they are. r²SCAN+rVV10 in our DFT code (PAW, 480 eV, dipole correction) relaxed up to 6 Å on each side of the interface, and the same atoms of each slab alone, for up to three pairs of endings. The values are those of the pair with the highest work of separation less the cost of its two cuts, which is the potential's less what the bare slabs gain in DFT. Band edges are those of the unstrained bulk crystals in HSE06, plus any spin–orbit shift from r²SCAN in VASP, lined up by the atoms' potentials in each slab's middle, and followed to the interface along any field there.", "check_against_measurements": {"summary": "The valence offsets were compared with published measurements on 103 pairs, whatever face was measured, and the conduction offsets on 40, many of them derived from measured gaps. They were 0.91 and 0.93 eV off (root mean square). Half of the valence offsets were within 0.38 eV, but 19 missed by over 1 eV, and the worst by 3.9 eV. Sorted afterwards, those with a face that is said to be made neutral by a partly filled plane, or with a warning of a field, did no better than predicting no change, and those with a gap of over 6 eV were about 1.2 eV off. The work and the dipole are unchecked. About a fifth of the library was added after this comparison: most of its magnets, ordered alloys and semimetals, every crystal of over 24 atoms, and those with Pr, Nd or a noble gas.", "properties": {"valence offset": {"bar": "missed, with a mean error in a change of 0.92 eV, against a bar of 0.35 and 1.76 for predicting no change", "least_change_taken_as_resolved": "0.95 eV"}, "conduction offset": {"bar": "missed, with a mean error in a change of 0.70 eV, against a bar of 0.35 and 1.42 for predicting no change", "least_change_taken_as_resolved": "0.95 eV"}}}, "known_limit": "Our DFT code often warns that a k-mesh, which is shifted off Γ, lacks the crystal's symmetry. For 107 bulk crystals with that warning, the HSE06 gaps were within 0.1 eV of VASP's. Its effect on the slabs is untested.", "warnings": ["Nothing tests how far the two crystals would react in time, or whether this interface could be grown. Other faces, endings or oxygen contents can give very different values."], "caution": "Some of these results are doubtful; see the notes after them.", "substrate": {"formula": "ZrO2", "space_group": "Fm-3m", "lattice_lengths_A": [5.081, 5.081, 5.081], "face": "(111)", "cells_in_the_ending": 1, "outer_planes_before_relaxing": "O, Zr at 0.7 Å, O at 1.5 Å, O at 2.9 Å", "on_the_relaxed_bare_face": "each element's outermost atom lies at a depth of 0.0 Å for O and 0.8 Å for Zr", "hse06_gap_eV": 5.0, "r2scan_rvv10_gap_without_spin_orbit_coupling_eV": 3.89, "spin_orbit_coupling_included": true, "bare_ionisation_energy_eV": 7.88, "bare_electron_affinity_eV": 2.89}, "film": {"formula": "B6As", "space_group": "R-3m", "lattice_lengths_A": [6.13, 6.13, 11.879], "face": "(0001)", "cells_in_the_ending": 1, "outer_planes_before_relaxing": "B₃, As at 0.6 Å, B₃ at 1.1 Å, B₃ at 1.7 Å", "on_the_relaxed_bare_face": "each element's outermost atom lies at a depth of 0.0 Å for B and 0.1 Å for As", "note": "The lattice lengths are the unstrained crystal's, and the bare levels the strained film's.", "hse06_gap_eV": 3.39, "r2scan_rvv10_gap_without_spin_orbit_coupling_eV": 2.84, "spin_orbit_coupling_included": true, "bare_ionisation_energy_eV": 7.07, "bare_electron_affinity_eV": 3.68}, "fit": "1 cell of B₆As(0001) on 3 of ZrO₂(111), with [2-1-10] along [1-21], in 33.5 Å² and 133 atoms; the film is strained by +1.5% and +1.5% in the plane and −0.5% along its normal", "values": {"valence_offset_eV": 1.96, "conduction_offset_eV": 0.36, "work_of_separation_J_per_m2": 2.22, "shortest_distance_across_A": 1.39, "interface_dipole_eV": 1.15, "alignment": "staggered (type II), with the lower conduction edge in ZrO₂ and the higher valence edge in B₆As"}, "standard_errors": {}, "definitions": {"valence_offset_eV": "The film's valence edge less the substrate's.", "conduction_offset_eV": "The film's conduction edge less the substrate's.", "work_of_separation_J_per_m2": "The energy to part the interface into two relaxed slabs, with the film still strained.", "shortest_distance_across_A": "The shortest distance between an atom of the substrate and one of the film.", "interface_dipole_eV": "How far joining raises the film's levels against the substrate's, from where a common vacuum level puts them."}, "search": ["the learned potential PET-MAD, with D3's dispersion, relaxed 32 placings, and has a work of separation of 2.92 J/m² for this one", "ZrO₂ ends, before relaxing and in one cell of its face, in O, Zr at 0.7 Å, O at 1.5 Å, O at 2.9 Å", "B₆As ends, before relaxing and in one cell of its face, in B₃, As at 0.6 Å, B₃ at 1.1 Å, B₃ at 1.7 Å"], "other_endings": [], "bonding": "shortest distance across 1.39 Å (B–O, the film's atom first); contacts within 1.17 times their covalent radii and 0.7 Å of both atoms' shortest: B–O 8.9 per nm² at 1.39–1.48 Å, As–Zr 3.0 per nm² at 2.98 Å", "structure": {"cell_A": [[0.0, 6.223, 0.0], [-5.389, -3.111, 0.0], [0.0, 0.0, 53.76]], "symbols": "O Zr O O Zr O O Zr O O Zr O O Zr O O Zr O O Zr O O Zr O O Zr O O Zr O O Zr O O Zr O O Zr O O Zr O O Zr O O Zr O O Zr O O Zr O O Zr O O Zr O O Zr O B B B As B B B B B B As B B B B B B As B B B B B B As B B B B B B As B B B B B B As B B B B B B As B B B B B B As B B B B B B As B B B B B B As B B B", "substrate_atoms": 63, "positions_from_the_learned_potential_A": [[-3.59, 2.07, 7.42], [-3.59, -0.01, 8.21], [-1.79, 1.04, 8.95], [-3.59, -0.0, 10.36], [-1.8, 1.03, 11.11], [-3.59, 2.07, 11.83], [-1.8, 1.04, 13.3], [-3.59, 2.07, 14.04], [-3.59, 0.0, 14.77], [-3.59, 2.07, 16.24], [-3.59, -0.0, 16.97], [-1.8, 1.04, 17.7], [-3.59, -0.0, 19.17], [-1.8, 1.04, 19.9], [-3.59, 2.07, 20.64], [-1.83, 1.05, 22.15], [-3.63, 2.09, 22.77], [-3.59, 0.01, 23.71], [-3.72, 2.18, 25.13], [-3.59, 0.0, 25.79], [-2.26, 1.28, 26.86], [-5.39, -1.04, 7.42], [-0.0, 6.21, 8.21], [-3.59, 4.15, 8.95], [-5.39, 3.11, 10.36], [-3.6, -2.08, 11.11], [-5.39, -1.04, 11.83], [-3.59, -2.07, 13.3], [-5.39, -1.04, 14.04], [-0.0, 0.0, 14.77], [-5.39, -1.04, 16.24], [-0.0, 0.0, 16.97], [-3.59, -2.07, 17.7], [-0.0, 0.0, 19.17], [-3.59, -2.07, 19.9], [-5.39, -1.04, 20.64], [-3.56, -2.04, 22.15], [-5.39, -1.08, 22.77], [-5.39, 3.11, 23.46], [-0.02, 1.92, 25.12], [-0.0, 0.0, 25.78], [-3.15, -1.78, 26.86], [-1.79, 5.19, 7.42], [-1.8, 3.1, 8.21], [-5.39, 1.04, 8.95], [-1.8, 3.11, 10.36], [-0.0, 4.15, 11.11], [-1.8, 5.18, 11.83], [-0.0, 4.15, 13.3], [-1.8, 5.19, 14.04], [-1.8, 3.11, 14.77], [-1.8, 5.19, 16.24], [-1.8, 3.11, 16.97], [-0.0, 4.15, 17.7], [-1.8, 3.11, 19.17], [0.0, 4.15, 19.9], [-1.8, 5.19, 20.64], [-5.38, 1.0, 22.15], [-1.76, -1.01, 22.77], [-1.8, 3.11, 23.63], [-1.65, 5.25, 25.13], [-1.8, 3.11, 25.69], [-5.36, 0.51, 26.86], [-4.92, -2.3, 46.34], [-0.93, 0.0, 46.34], [-4.93, 2.31, 46.34], [-1.8, 3.11, 46.28], [-0.86, 4.73, 45.46], [-3.67, 3.11, 45.45], [-0.86, 1.49, 45.45], [-4.56, -1.68, 44.8], [-1.66, 0.0, 44.8], [-4.56, 1.68, 44.8], [-3.59, -0.0, 44.33], [-0.56, 5.25, 43.74], [-4.27, 3.11, 43.74], [-0.56, 0.97, 43.74], [-1.24, 4.08, 42.61], [-2.91, 3.11, 42.61], [-1.23, 2.15, 42.61], [-3.59, -0.0, 41.93], [-2.59, 1.71, 41.54], [-0.19, 3.12, 41.54], [-2.62, 4.5, 41.54], [-1.0, 4.51, 40.87], [-3.41, 3.1, 40.87], [-0.98, 1.72, 40.87], [-0.0, 6.22, 40.44], [-2.35, 2.15, 39.8], [-0.69, 3.12, 39.8], [-2.35, 4.07, 39.8], [-3.04, 0.96, 38.67], [-4.7, -0.0, 38.67], [-3.03, -0.96, 38.67], [-0.0, -0.0, 38.04], [-4.39, -1.4, 37.6], [-1.98, 0.01, 37.6], [-4.41, 1.39, 37.6], [-2.8, 1.4, 36.93], [-5.21, -0.01, 36.93], [-2.78, -1.39, 36.93], [-1.8, 3.11, 36.5], [-4.15, -0.96, 35.86], [-2.48, 0.0, 35.86], [-4.15, 0.96, 35.86], [-4.84, -2.15, 34.73], [-1.11, -0.0, 34.73], [-4.83, 2.15, 34.73], [-1.8, 3.11, 34.1], [-0.8, 4.82, 33.66], [-3.78, 3.12, 33.66], [-0.82, 1.39, 33.66], [-4.59, -1.71, 32.99], [-1.61, -0.01, 32.99], [-4.57, 1.72, 32.99], [-3.59, -0.0, 32.59], [-0.56, 5.26, 31.93], [-4.28, 3.1, 31.93], [-0.55, 0.97, 31.93], [-1.27, 4.09, 30.8], [-2.91, 3.07, 30.8], [-1.21, 2.17, 30.8], [-3.59, -0.0, 30.2], [-2.55, 1.66, 29.74], [-0.17, 3.19, 29.75], [-2.68, 4.48, 29.75], [-1.06, 4.6, 29.12], [-3.45, 3.01, 29.11], [-0.87, 1.73, 29.11], [-5.39, 3.11, 28.49], [-2.19, 2.12, 28.07], [-0.74, 3.26, 28.08], [-2.45, 3.95, 28.08]], "relaxed_positions_A": [[-3.59, 2.07, 7.42], [-3.59, -0.01, 8.21], [-1.79, 1.04, 8.95], [-3.59, -0.0, 10.36], [-1.8, 1.03, 11.11], [-3.59, 2.07, 11.83], [-1.8, 1.04, 13.3], [-3.59, 2.07, 14.04], [-3.59, 0.0, 14.77], [-3.59, 2.07, 16.24], [-3.59, 0.0, 16.97], [-1.8, 1.04, 17.7], [-3.59, 0.0, 19.17], [-1.8, 1.04, 19.9], [-3.59, 2.07, 20.64], [-1.84, 1.01, 22.06], [-3.59, 2.05, 22.85], [-3.63, 0.05, 23.63], [-3.73, 2.31, 25.02], [-3.46, 0.29, 25.84], [-2.65, 2.13, 27.21], [-5.39, -1.04, 7.42], [-0.0, 6.21, 8.21], [-3.59, 4.15, 8.95], [-5.39, 3.11, 10.36], [-3.6, -2.08, 11.11], [-5.39, -1.04, 11.83], [-3.59, -2.07, 13.3], [-5.39, -1.04, 14.04], [0.0, 0.0, 14.77], [-5.39, -1.04, 16.24], [0.0, 0.0, 16.97], [-3.59, -2.07, 17.7], [0.0, 0.0, 19.17], [-3.59, -2.07, 19.9], [-5.39, -1.04, 20.64], [-3.57, -2.08, 22.14], [-5.36, -1.06, 22.8], [-5.47, 3.16, 23.54], [0.23, 1.99, 25.32], [-0.23, -0.06, 25.74], [-2.7, -0.7, 27.33], [-1.79, 5.19, 7.42], [-1.8, 3.1, 8.21], [-5.39, 1.04, 8.95], [-1.8, 3.11, 10.36], [-0.0, 4.15, 11.11], [-1.8, 5.18, 11.83], [0.0, 4.15, 13.3], [-1.8, 5.19, 14.04], [-1.8, 3.11, 14.77], [-1.8, 5.19, 16.24], [-1.8, 3.11, 16.97], [0.0, 4.15, 17.7], [-1.8, 3.11, 19.17], [0.0, 4.15, 19.9], [-1.8, 5.19, 20.64], [-5.38, 1.05, 22.1], [-1.8, -1.01, 22.84], [-1.7, 3.0, 23.54], [-1.81, 5.0, 25.01], [-1.63, 2.91, 25.65], [-5.4, 0.98, 26.89], [-4.73, -1.64, 46.59], [-0.73, 0.67, 46.59], [-4.73, 2.98, 46.59], [-1.6, 3.78, 46.53], [-0.67, 5.4, 45.71], [-3.47, 3.78, 45.71], [-0.67, 2.16, 45.7], [-4.36, -1.01, 45.05], [-1.46, 0.67, 45.05], [-4.37, 2.34, 45.05], [-3.4, 0.67, 44.58], [-0.37, 5.92, 44.0], [-4.08, 3.77, 43.99], [-0.36, 1.64, 43.99], [-1.05, 4.75, 42.86], [-2.72, 3.77, 42.86], [-1.04, 2.82, 42.86], [-3.4, 0.67, 42.18], [-2.4, 2.38, 41.79], [0.01, 3.79, 41.79], [-2.42, 5.17, 41.79], [-0.8, 5.18, 41.12], [-3.21, 3.77, 41.12], [-0.78, 2.39, 41.12], [0.2, 6.89, 40.69], [-2.15, 2.82, 40.05], [-0.49, 3.78, 40.05], [-2.16, 4.74, 40.05], [-2.85, 1.63, 38.92], [-4.51, 0.66, 38.92], [-2.84, -0.29, 38.92], [0.19, 0.67, 38.29], [-4.19, -0.74, 37.85], [-1.79, 0.68, 37.85], [-4.22, 2.06, 37.85], [-2.6, 2.07, 37.18], [-5.01, 0.65, 37.18], [-2.58, -0.72, 37.18], [-1.6, 3.78, 36.75], [-3.95, -0.3, 36.11], [-2.29, 0.67, 36.11], [-3.96, 1.63, 36.11], [-4.64, -1.48, 34.98], [-0.92, 0.66, 34.98], [-4.63, 2.82, 34.98], [-1.6, 3.78, 34.35], [-0.6, 5.49, 33.91], [-3.58, 3.79, 33.91], [-0.62, 2.06, 33.91], [-4.4, -1.04, 33.24], [-1.42, 0.65, 33.24], [-4.38, 2.39, 33.24], [-3.4, 0.67, 32.81], [-0.35, 5.92, 32.17], [-4.08, 3.78, 32.18], [-0.35, 1.62, 32.16], [-1.03, 4.74, 31.04], [-2.72, 3.77, 31.06], [-1.02, 2.81, 31.01], [-3.4, 0.68, 30.41], [-2.4, 2.38, 29.98], [0.02, 3.8, 29.92], [-2.44, 5.18, 30.04], [-0.82, 5.24, 29.33], [-3.3, 3.78, 29.36], [-0.77, 2.38, 29.26], [-5.23, 3.78, 28.61], [-2.18, 2.88, 28.31], [-0.65, 3.87, 28.21], [-2.21, 4.72, 28.36]], "largest_force_eV_per_A": 0.055}, "notes_on_the_results": {"warnings": ["The joined cell has rearranged, moving an atom of O in ZrO₂ by 1.8 Å, and another search could end elsewhere.", "The crystals have begun to react or mix, and the values include that. These atoms have lost at least half of their shortest bonds to their own crystal, and are bonded to the other: 1 O of ZrO₂ (from Zr to B)."]}, "run_times": ["structure search with the learned potential PET-MAD and D3 (133 atoms): 291 s on 16 vCPUs (AMD EPYC).", "r²SCAN+rVV10 potentials and edges of a bulk crystal in our DFT code, 2 runs (3 to 14 atoms): 3 to 6 s each on 16 vCPUs (AMD EPYC).", "HSE06 band edges of a bulk crystal in our DFT code, 2 runs (3 to 14 atoms): 7 s each on 16 vCPUs (AMD EPYC, Intel Xeon).", "r²SCAN+rVV10 relaxation of a slab in our DFT code, 5 runs (63 to 133 atoms): 46 to 1,293 s each on 16 vCPUs (AMD EPYC, Intel Xeon).", "r²SCAN+rVV10 single point of a slab in our DFT code, 3 runs (63 to 133 atoms): 26 to 214 s each on 16 vCPUs (Intel Xeon)."]}